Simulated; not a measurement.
{"material": "amorphous Si₁₄Ga₆Te₈₀", "family": "chalcogenide glasses", "design": {"Ge": 0, "As": 0, "Sb": 0, "Si": 14, "Ga": 6, "chalcogens": {"Te": 100}}, "nominal_atomic_percent": {"Si": 14, "Ga": 6, "Te": 80.0}, "method": "One small cell of this glass, which a learned potential quenched from the melt. r²SCAN-D3 in the DFT code relaxed the atoms without spin, in a cell whose volume the potential had set, and HSE06 was run on the result. A gap lies between a cell's highest filled and lowest empty levels at Γ. The gap without tail states leaves about four orbitals per hundred atoms out of each band. The formation energy is from the elements' crystals, with no correction. The quench is many orders of magnitude faster than any real melt's, and the glass has no hydrogen or pores, so a deposited film may be denser or lighter. This composition may crystallise or unmix when it is really melted. In tests r²SCAN-D3 lowered the potential's resting cells by 20 to 75 meV/atom, so the potential's structures are approximate.", "check_against_measurements": "None of these values has been checked against measurements.", "atoms_in_the_cell": {"Ga": 4, "Si": 11, "Te": 63}, "shows_crystalline_order": false, "formation_energy_ev_per_atom": 0.024, "r2scan_gap_ev": 0.393, "r2scan_gap_without_tail_states_ev": 1.012, "hse06_gap_ev": 0.612, "hse06_gap_without_tail_states_ev": 1.377, "relaxation": {"converged": true, "steps": 19, "energy_change_ev": -3.771, "largest_force_left_ev_per_angstrom": 0.049}, "structure_from_the_learned_potential": {"cubic_cell_side_angstrom": 14.145, "positions_angstrom": {"Ga": [[7.229, 7.453, 8.379], [13.55, 1.537, 1.363], [0.042, 3.222, 7.55], [8.254, 8.566, 2.441]], "Si": [[8.992, 12.417, 3.91], [6.133, 5.095, 10.837], [11.534, 7.557, 0.509], [5.249, 4.343, 8.819], [9.228, 10.348, 13.288], [1.597, 3.701, 3.852], [2.039, 10.222, 7.021], [8.821, 11.629, 11.304], [12.728, 3.766, 13.248], [1.412, 11.468, 5.125], [5.381, 9.174, 5.369]], "Te": [[13.473, 6.054, 13.996], [4.62, 3.966, 12.607], [13.395, 7.283, 3.815], [12.378, 1.542, 6.692], [8.143, 3.466, 13.735], [4.867, 11.227, 3.983], [13.411, 11.792, 11.346], [0.781, 9.587, 12.335], [6.219, 5.537, 6.853], [13.038, 9.172, 1.807], [5.649, 1.862, 8.753], [1.349, 13.56, 11.776], [3.779, 1.657, 10.787], [0.549, 7.866, 10.154], [5.371, 12.505, 12.652], [13.794, 9.687, 7.703], [3.182, 7.518, 0.439], [3.217, 11.531, 8.803], [7.455, 4.033, 3.072], [13.535, 5.757, 7.412], [9.75, 6.437, 1.838], [0.877, 2.757, 13.728], [2.836, 5.123, 8.875], [0.273, 2.531, 10.078], [8.523, 4.299, 11.13], [2.116, 13.871, 5.369], [11.175, 2.351, 0.473], [3.366, 8.141, 6.557], [9.668, 4.413, 7.834], [5.444, 5.97, 0.499], [11.192, 13.684, 4.076], [6.022, 7.576, 10.714], [13.951, 13.121, 1.583], [10.268, 10.435, 9.582], [9.787, 7.02, 8.825], [1.757, 6.177, 3.342], [2.366, 3.178, 6.229], [3.707, 9.661, 12.884], [6.182, 7.419, 3.732], [7.148, 13.241, 5.481], [12.053, 14.028, 8.888], [8.225, 12.99, 1.581], [2.205, 13.037, 0.221], [9.996, 12.518, 7.771], [6.49, 11.433, 10.383], [12.031, 3.725, 10.831], [2.312, 5.946, 11.487], [3.306, 2.66, 2.293], [13.038, 11.339, 5.419], [10.637, 8.416, 12.436], [9.359, 14.107, 11.471], [13.411, 2.841, 3.644], [7.144, 9.486, 0.233], [7.048, 9.799, 7.151], [7.083, 0.761, 12.833], [5.272, 2.803, 4.25], [2.341, 10.306, 3.091], [10.586, 11.873, 0.616], [11.394, 5.184, 5.773], [9.595, 9.989, 4.223], [1.74, 13.793, 8.157], [9.511, 2.072, 3.843], [8.317, 1.57, 6.314]]}}, "structure_relaxed_by_dft": {"cubic_cell_side_angstrom": 14.145, "positions_angstrom": {"Ga": [[6.968, 7.357, 8.18], [13.708, 1.601, 1.309], [0.191, 3.402, 7.162], [8.141, 8.42, 2.901]], "Si": [[9.396, 12.245, 3.887], [6.319, 5.313, 10.901], [11.269, 7.405, 0.696], [5.333, 4.274, 9.043], [9.054, 10.269, 13.351], [1.652, 3.717, 3.853], [2.08, 10.408, 7.081], [8.391, 11.531, 11.406], [12.94, 3.649, 13.186], [1.186, 11.366, 5.092], [5.244, 9.172, 5.488]], "Te": [[13.182, 5.832, 0.273], [5.034, 4.495, 12.971], [13.864, 7.641, 3.823], [12.444, 1.793, 6.474], [7.761, 3.227, 13.629], [4.717, 11.242, 4.065], [13.404, 11.179, 12.24], [0.387, 8.63, 12.285], [5.907, 5.336, 6.864], [12.784, 9.175, 1.754], [5.704, 1.779, 8.823], [1.153, 13.044, 11.766], [4.371, 1.046, 11.046], [14.079, 7.59, 9.638], [5.161, 11.887, 12.762], [13.987, 10.002, 8.287], [3.712, 8.147, 0.38], [3.491, 12.16, 8.216], [6.549, 3.28, 3.154], [13.904, 5.999, 6.867], [9.57, 6.32, 2.182], [1.102, 2.832, 13.693], [2.794, 4.86, 9.344], [0.583, 2.608, 9.72], [8.695, 4.476, 11.187], [1.471, 13.863, 4.937], [11.429, 1.892, 14.112], [3.206, 8.204, 6.68], [10.231, 4.425, 7.484], [6.238, 7.15, 0.001], [11.732, 13.215, 4.028], [6.066, 7.763, 10.576], [0.449, 13.328, 1.789], [10.331, 11.065, 9.834], [9.414, 6.616, 8.959], [1.976, 6.105, 3.108], [2.559, 3.101, 6.113], [3.057, 9.846, 12.426], [5.978, 7.331, 3.934], [7.5, 13.303, 5.315], [11.656, 1.073, 9.186], [8.618, 13.095, 1.644], [2.58, 13.373, 0.027], [10.038, 13.206, 8.111], [6.19, 11.308, 10.221], [12.746, 4.268, 10.707], [2.749, 5.932, 11.863], [3.3, 2.668, 2.208], [12.84, 11.056, 5.486], [10.33, 8.227, 12.601], [8.721, 14.044, 11.831], [13.361, 3.013, 3.558], [7.142, 9.8, 0.869], [7.027, 9.784, 7.143], [6.423, 0.674, 13.095], [5.052, 0.946, 3.601], [2.341, 10.192, 3.143], [10.704, 11.818, 0.339], [11.502, 5.873, 5.497], [9.708, 9.835, 4.367], [1.267, 13.753, 7.805], [9.167, 2.581, 3.701], [8.589, 1.604, 6.194]]}}, "run_times": ["a learned potential's quench at 0.5 K/ps in LAMMPS, 4 melts to a run, 4 runs (400 atoms): 4,677 to 5,269 s each on 4 vCPUs (AMD EPYC).", "a learned potential's quench of 6 small cells in LAMMPS (78 atoms): 196 s on 4 vCPUs (AMD EPYC).", "r²SCAN-D3 relaxation, 6 runs (77 to 81 atoms): 184 to 1,385 s each on 16 vCPUs (AMD EPYC, Intel Xeon).", "r²SCAN-D3 single point, 6 runs (77 to 81 atoms): 8 to 18 s each on 16 vCPUs (AMD EPYC, Intel Xeon).", "HSE06 single point, 6 runs (77 to 81 atoms): 42 to 96 s each on 16 vCPUs (AMD EPYC, Intel Xeon)."]}